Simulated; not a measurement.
{"material": "amorphous Al₅₂La₂₉Ta₁₀Si₉ oxide", "family": "silicate, aluminate and oxynitride glasses", "design": {"Al": 52, "Mg": 0, "Sr": 0, "La": 29, "Y": 0, "Sc": 0, "Ta": 10, "Ti": 0, "nitrogen": 0}, "nominal_atomic_percent": {"Al": 19.66, "La": 10.96, "Ta": 3.78, "Si": 3.4, "O": 62.19}, "method": "One small cell of this glass, which a learned potential quenched from the melt. r²SCAN in the DFT code relaxed the atoms without spin, in a cell whose volume the potential had set, and HSE06 was run on the result. A gap lies between a cell's highest filled and lowest empty levels at Γ, so tail and defect states count. The formation energy is from the elements' crystals and O₂ and N₂ molecules, with no correction. The quench is many orders of magnitude faster than any real melt's, and the glass has no hydrogen or pores, so a deposited film may be denser or lighter. This composition may crystallise or unmix when it is really melted.", "check_against_measurements": "None of these values has been checked against measurements.", "atoms_in_the_cell": {"Al": 16, "La": 9, "O": 49, "Si": 2, "Ta": 3}, "shows_crystalline_order": false, "formation_energy_ev_per_atom": -3.31, "r2scan_gap_ev": 4.399, "hse06_gap_ev": 5.529, "relaxation": {"converged": true, "steps": 8, "energy_change_ev": -0.156, "largest_force_left_ev_per_angstrom": 0.031}, "structure_from_the_learned_potential": {"cubic_cell_side_angstrom": 10.245, "positions_angstrom": {"Al": [[6.536, 7.17, 2.603], [5.792, 3.279, 5.107], [0.777, 9.764, 9.262], [2.826, 7.058, 4.713], [9.063, 8.698, 1.013], [9.918, 6.935, 8.915], [3.593, 10.073, 8.447], [7.897, 9.781, 5.116], [5.148, 8.904, 5.062], [9.033, 1.462, 7.34], [2.681, 7.456, 9.179], [10.04, 7.518, 4.0], [8.54, 2.194, 4.12], [8.39, 2.03, 0.78], [3.267, 2.175, 6.548], [4.566, 1.112, 3.061]], "La": [[0.768, 4.385, 6.073], [6.665, 8.969, 8.385], [2.156, 9.353, 2.03], [2.25, 3.811, 9.839], [7.568, 5.95, 5.5], [4.476, 5.819, 7.168], [1.035, 9.995, 5.756], [9.48, 4.976, 2.034], [5.904, 4.09, 1.519]], "O": [[5.01, 2.561, 6.583], [9.816, 7.621, 2.263], [5.605, 0.375, 1.843], [2.954, 0.484, 6.94], [0.287, 9.604, 0.671], [5.096, 0.625, 8.735], [3.301, 6.993, 3.056], [5.476, 4.98, 5.282], [8.319, 2.742, 2.382], [0.048, 5.494, 9.901], [7.52, 1.126, 8.093], [9.311, 5.825, 7.636], [2.762, 5.8, 8.735], [7.53, 3.242, 5.075], [0.818, 0.521, 3.467], [2.322, 3.214, 7.559], [5.245, 2.634, 3.561], [5.325, 6.766, 1.406], [6.438, 9.65, 6.065], [4.037, 8.361, 8.52], [9.549, 2.904, 10.072], [7.075, 3.939, 8.01], [3.956, 7.852, 5.767], [8.199, 0.286, 0.976], [1.22, 3.53, 1.945], [7.672, 0.406, 3.565], [1.063, 8.044, 8.64], [10.211, 0.269, 7.913], [6.283, 7.894, 4.151], [2.394, 0.028, 9.671], [2.489, 2.451, 4.958], [2.816, 7.431, 0.677], [4.623, 3.409, 9.401], [1.411, 8.099, 4.421], [6.82, 2.395, 0.085], [3.018, 1.432, 2.249], [6.495, 7.008, 7.286], [7.77, 4.922, 0.219], [9.573, 3.108, 7.507], [9.055, 8.477, 5.099], [8.735, 8.032, 9.628], [2.552, 5.627, 5.611], [4.185, 10.035, 4.118], [8.954, 0.939, 5.616], [9.813, 5.841, 4.42], [7.364, 8.534, 1.819], [3.595, 4.888, 1.342], [10.187, 2.951, 4.248], [7.318, 5.648, 2.897]], "Si": [[7.087, 10.131, 2.116], [3.742, 6.453, 1.619]], "Ta": [[1.548, 2.267, 3.302], [8.765, 4.329, 8.935], [5.976, 2.365, 8.577]]}}, "structure_relaxed_by_dft": {"cubic_cell_side_angstrom": 10.245, "positions_angstrom": {"Al": [[6.532, 7.167, 2.608], [5.816, 3.255, 5.091], [0.794, 9.796, 9.245], [2.833, 7.068, 4.72], [9.088, 8.694, 1.009], [9.956, 6.913, 8.948], [3.595, 10.116, 8.478], [7.903, 9.803, 5.135], [5.138, 8.868, 5.086], [9.032, 1.474, 7.365], [2.7, 7.464, 9.149], [10.059, 7.547, 4.005], [8.546, 2.203, 4.11], [8.349, 2.038, 0.774], [3.285, 2.195, 6.542], [4.568, 1.058, 3.1]], "La": [[0.749, 4.39, 6.044], [6.604, 8.873, 8.382], [2.125, 9.33, 2.027], [2.238, 3.831, 9.825], [7.558, 5.954, 5.487], [4.436, 5.662, 7.136], [1.064, 10.066, 5.726], [9.504, 4.954, 2.062], [5.89, 4.112, 1.545]], "O": [[5.027, 2.578, 6.586], [9.925, 7.68, 2.258], [5.59, 0.269, 1.89], [2.946, 0.513, 6.967], [0.278, 9.636, 0.638], [5.094, 0.664, 8.744], [3.276, 7.08, 3.04], [5.501, 4.959, 5.23], [8.275, 2.754, 2.374], [0.084, 5.461, 9.921], [7.527, 1.136, 8.122], [9.315, 5.833, 7.661], [2.715, 5.814, 8.705], [7.549, 3.248, 5.071], [0.746, 0.549, 3.384], [2.379, 3.303, 7.509], [5.257, 2.588, 3.559], [5.316, 6.743, 1.428], [6.441, 9.626, 6.075], [4.048, 8.407, 8.544], [9.521, 2.873, 10.053], [7.087, 3.945, 8.03], [3.965, 7.803, 5.799], [8.198, 0.294, 0.999], [1.208, 3.471, 1.893], [7.652, 0.41, 3.583], [1.074, 8.065, 8.655], [0.007, 0.291, 7.882], [6.254, 7.875, 4.147], [2.393, 0.077, 9.696], [2.456, 2.379, 4.952], [2.833, 7.458, 0.646], [4.629, 3.478, 9.348], [1.419, 8.141, 4.476], [6.749, 2.391, 0.126], [3.022, 1.386, 2.285], [6.446, 6.961, 7.295], [7.789, 4.893, 0.225], [9.587, 3.123, 7.513], [9.055, 8.499, 5.086], [8.743, 7.989, 9.647], [2.545, 5.588, 5.529], [4.153, 10.01, 4.175], [8.97, 0.954, 5.626], [9.836, 5.866, 4.387], [7.422, 8.511, 1.856], [3.552, 4.914, 1.361], [10.186, 2.969, 4.204], [7.347, 5.661, 2.883]], "Si": [[7.096, 10.108, 2.133], [3.721, 6.483, 1.617]], "Ta": [[1.547, 2.251, 3.265], [8.767, 4.326, 8.935], [5.978, 2.379, 8.593]]}}, "run_times": ["a learned potential's quench at 7 K/ps in LAMMPS, 4 melts to a run, 4 runs (399 to 402 atoms): 2,458 to 2,512 s each on 4 vCPUs (Intel Xeon).", "a learned potential's quench of 6 small cells in LAMMPS (82 atoms): 144 s on 4 vCPUs (Intel Xeon).", "r²SCAN relaxation, 6 runs (79 to 82 atoms): 30 to 78 s each on 16 vCPUs (AMD EPYC, Intel Xeon).", "r²SCAN single point, 6 runs (79 to 82 atoms): 7 to 22 s each on 16 vCPUs (AMD EPYC, Intel Xeon).", "HSE06 single point, 6 runs (79 to 82 atoms): 14 to 25 s each on 16 vCPUs (AMD EPYC, Intel Xeon)."]}